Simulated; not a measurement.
{"material": "Pm-3m ScAl₃(110) on I4₁/amd ScVO₄(101)", "family": "metals on semiconductors and insulators", "design": {"substrate": "ScVO4", "film": "ScAl3", "fit": 1}, "method": "One abrupt interface between two stoichiometric slabs in vacuum, at 0 K, with the film strained to the substrate. Indices are on the axes of each space group's standard setting. Each crystal was relaxed beforehand in r²SCAN+rVV10 in VASP. The learned potential PET-MAD ranked its faces and endings, and with D3 chose the arrangement, and but for magnetic metals and some other magnets set the film's thinning and inner displacements and each slab's far face, which DFT holds as they are. r²SCAN+rVV10 in our DFT code (PAW, 480 eV, dipole correction) relaxed up to 6 Å on each side of the interface, and the same atoms of each slab alone, for up to three pairs of endings. The values are those of the pair with the highest work of separation less the cost of its two cuts, which is the potential's less what the bare slabs gain in DFT. Band edges are those of the unstrained bulk crystals in HSE06, plus any spin–orbit shift from r²SCAN in VASP, lined up by the atoms' potentials in each slab's middle, and followed to the interface along any field there.", "check_against_measurements": {"summary": "The barriers were compared with published measurements on 249 pairs, whatever face was measured and with a pair's two barriers related by its measured gap, and were 0.45 eV off for electrons and 0.53 for holes (root mean square), with the largest misses on wide gaps. Their differences between two substrates under one metal beat predicting none, though for electrons only narrowly without the gaps of over 5 eV, but those between two metals on one substrate didn't: they were 0.44 eV off against 0.38, though 70% of those measured at 0.2 eV or more had the right sign. The works were compared with those of 62 pairs, mostly from liquid drops on ceramics or glass and then raised by 28% (the median by which the solid metals' calculated surface energies exceed their liquids' measured surface tensions), and were 0.76 J/m² too high on average, most of all on nitrides, SiC and diamond, and their differences were worse than predicting none (1.04 against 0.54 J/m²). The dipole is unchecked. Where two metals' barriers were calculated to differ by 0.65 eV or more, the measured difference was typically a third of that, so a ranking of metals is the calculation's, and may not hold in real contacts. The 25 electron barriers that were calculated at 0.6 eV or less, with 1.5 eV or more for holes, were 0.5 eV too low on average. About a fifth of the library was added after this comparison: most of its magnets, ordered alloys and semimetals, every crystal of over 24 atoms, and those with Pr, Nd or a noble gas. Eleven electron barriers with those metals, seven of them Cr's, were then 0.77 eV off, or 0.43 without Cr on BN, which was 2.2 eV too low. Three more were stopped unfinished.", "properties": {"electron barrier": {"bar": "missed, with an error in a change of substrate of 0.63 eV, against a bar of 0.40 and 1.31 for predicting no change", "least_change_taken_as_resolved": "0.65 eV"}, "hole barrier": {"bar": "missed, with an error in a change of substrate of 0.80 eV, against a bar of 0.40 and 1.71 for predicting no change", "least_change_taken_as_resolved": "0.8 eV"}}, "failed": {"a barrier's change between two metals on one substrate": "an error of 0.44 eV, against a bar of 0.40 and 0.38 for predicting no change", "work of separation": "an error in a change of 1.04 J/m², against a bar of 0.45 and 0.54 for predicting no change"}}, "known_limit": "Against measurements of liquid metals on crystals with a gap, this method's works of separation did worse than predicting no change. They are those of ideal, clean faces, and can be many times the measured ones, above all on diamond, SiC and nitrides.", "warnings": ["Nothing tests how far the two crystals would react in time, or whether this interface could be grown. Other faces, endings or oxygen contents can give very different values."], "caution": "Some of these results are doubtful; see the notes after them.", "substrate": {"formula": "ScVO4", "space_group": "I4_1/amd", "lattice_lengths_A": [6.775, 6.775, 6.118], "face": "(101)", "cells_in_the_ending": 1, "outer_planes_before_relaxing": "Sc, O₃ at 0.4 Å, VO at 1.1 Å, VO at 2.3 Å", "on_the_relaxed_bare_face": "each element's outermost atom lies at a depth of 0.0 Å for O, 0.2 Å for Sc and 0.8 Å for V", "hse06_gap_eV": 4.14, "r2scan_rvv10_gap_without_spin_orbit_coupling_eV": 2.99, "spin_orbit_coupling_included": false, "bare_ionisation_energy_eV": 7.4, "bare_electron_affinity_eV": 3.26}, "film": {"formula": "ScAl3", "space_group": "Pm-3m", "lattice_lengths_A": [4.079, 4.079, 4.079], "face": "(110)", "cells_in_the_ending": 1, "outer_planes_before_relaxing": "ScAl, Al₂ at 1.4 Å, ScAl at 2.9 Å", "on_the_relaxed_bare_face": "each element's outermost atom lies at a depth of 0.0 Å for Sc and 0.0 Å for Al", "note": "The lattice lengths are the unstrained crystal's, and the bare levels the strained film's.", "bare_work_function_eV": 3.57}, "fit": "4 cells of ScAl₃(110) on 3 of ScVO₄(101), with [1-10] along [1-1-1], in 92.8 Å² and 208 atoms; the film is strained by +1.7% and −3.1% in the plane and +0.6% along its normal", "values": {"electron_barrier_eV": 0.22, "hole_barrier_eV": 3.92, "work_of_separation_J_per_m2": 1.53, "shortest_distance_across_A": 1.86, "interface_dipole_eV": 0.08}, "standard_errors": {"electron_barrier_eV": 0.2, "hole_barrier_eV": 0.2, "interface_dipole_eV": 0.2}, "definitions": {"electron_barrier_eV": "The substrate's conduction edge less the Fermi level.", "hole_barrier_eV": "The Fermi level less the substrate's valence edge.", "work_of_separation_J_per_m2": "The energy to part the interface into two relaxed slabs, with the film still strained.", "shortest_distance_across_A": "The shortest distance between an atom of the substrate and one of the film.", "interface_dipole_eV": "How far joining raises the film's levels against the substrate's, from where a common vacuum level puts them.", "standard_errors": "Rough allowances for tied endings, a field in a slab, charge in r²SCAN's bands or a semimetal's gap on the k-mesh. They aren't statistical, and leave out the method's own error."}, "search": ["the learned potential PET-MAD, with D3's dispersion, relaxed 32 placings of 2 pairs of endings, and has a work of separation of 1.83 J/m² for this one", "ScVO₄ ends, before relaxing and in one cell of its face, in Sc, O₃ at 0.4 Å, VO at 1.1 Å, VO at 2.3 Å", "ScAl₃ ends, before relaxing and in one cell of its face, in ScAl, Al₂ at 1.4 Å, ScAl at 2.9 Å"], "other_endings": ["in the same DFT with ScAl₃ ending in Al₂, ScAl at 1.4 Å, Al₂ at 2.9 Å, which ranks 0.48 J/m² behind: electron barrier 0.20 eV, hole barrier 3.94 eV, dipole +0.62 eV and work of separation 1.05 J/m², with a bare work function of 4.09 eV for ScAl₃ and Al–O nearest across (its joined cell's furthest atom, of O, moved 1.07 Å; less sure, for charge in r²SCAN's own bands)"], "bonding": "shortest distance across 1.86 Å (Al–O, the film's atom first); contacts within 1.17 times their covalent radii and 0.7 Å of both atoms' shortest: Al–O 2.2 per nm² at 1.86 Å, Sc–O 9.7 per nm² at 2.04–2.17 Å, Al–Sc 3.2 per nm² at 2.77–3.32 Å", "structure": {"cell_A": [[5.684, 0.0, 0.0], [-0.746, 16.321, 0.0], [0.0, 0.0, 43.2]], "symbols": "Sc O O O O V V O O O O Sc Sc O O O O V V O O O O Sc Sc O O O O V V O O O O Sc Sc O O O O V V O O O O Sc Sc O O O O V V O O O O Sc Sc O O O O V V O O O O Sc Sc O O O O V V O O O O Sc Sc O O O O V V O O O O Sc Sc O O O O V V O O O O Sc Sc O O O O V V O O O O Sc Sc O O O O V V O O O O Sc Sc O O O O V V O O O O Sc Al Al Sc Al Al Al Sc Al Al Al Sc Al Al Al Sc Al Al Al Sc Al Al Al Sc Al Al Al Sc Al Al Al Sc Al Al Al Sc Al Al Al Sc Al Al Al Sc Al Al Al Sc Al Al Al Sc Al Al Al Sc Al Al Al Sc Al Al Al Sc Al", "substrate_atoms": 144, "positions_from_the_learned_potential_A": [[1.3, 0.97, 7.37], [5.57, 2.42, 7.13], [3.92, 4.63, 7.13], [1.24, 5.14, 7.64], [2.87, 2.13, 7.82], [4.25, 3.16, 7.89], [1.34, 5.21, 9.29], [1.1, 0.82, 9.38], [4.39, 3.26, 9.63], [3.98, 0.38, 10.04], [1.52, 3.7, 10.04], [2.61, 1.94, 10.35], [5.36, 3.98, 11.45], [2.27, 0.04, 11.82], [0.7, 2.16, 11.82], [3.55, 2.64, 12.05], [1.18, 5.09, 12.54], [0.9, 0.67, 12.61], [3.74, 2.78, 13.74], [5.11, 3.79, 13.81], [1.09, 0.81, 14.3], [2.37, 3.39, 14.55], [3.93, 1.29, 14.55], [0.9, 4.89, 14.88], [2.1, 1.56, 16.01], [0.62, 3.05, 16.34], [4.75, 5.15, 16.34], [0.26, 0.19, 16.59], [3.57, 2.65, 17.08], [4.94, 3.67, 17.15], [0.45, 0.33, 18.28], [1.82, 1.35, 18.35], [5.04, 3.75, 18.88], [4.79, 0.96, 19.09], [2.22, 4.25, 19.1], [3.31, 2.46, 19.41], [0.45, 4.47, 20.41], [2.96, 0.57, 20.6], [1.52, 2.7, 21.12], [4.47, 3.23, 21.37], [0.14, 0.21, 21.71], [1.68, 1.06, 21.58], [4.36, 3.31, 23.07], [5.4, 4.61, 23.7], [2.27, 0.4, 23.15], [2.81, 3.69, 23.62], [4.93, 1.86, 23.93], [0.34, 0.08, 23.87], [2.95, 6.41, 7.37], [1.53, 7.86, 7.13], [-0.12, 10.07, 7.13], [2.88, 10.58, 7.64], [4.52, 7.57, 7.82], [0.21, 8.6, 7.89], [2.98, 10.65, 9.29], [2.74, 6.26, 9.38], [0.35, 8.7, 9.63], [-0.06, 5.82, 10.04], [3.16, 9.14, 10.04], [4.25, 7.38, 10.35], [1.33, 9.42, 11.45], [3.92, 5.48, 11.82], [2.35, 7.6, 11.82], [5.2, 8.08, 12.05], [2.82, 10.53, 12.54], [2.55, 6.11, 12.61], [-0.3, 8.22, 13.74], [1.07, 9.23, 13.81], [2.74, 6.25, 14.3], [4.02, 8.83, 14.55], [-0.1, 6.73, 14.55], [2.55, 10.33, 14.88], [3.74, 7.0, 16.01], [2.27, 8.49, 16.34], [0.71, 10.59, 16.34], [1.9, 5.63, 16.59], [5.22, 8.09, 17.08], [0.9, 9.11, 17.15], [2.1, 5.77, 18.28], [3.46, 6.79, 18.35], [1.01, 9.22, 18.89], [0.71, 6.37, 19.07], [3.89, 9.73, 19.12], [4.94, 7.9, 19.37], [2.07, 10.03, 20.5], [4.61, 6.0, 20.84], [2.94, 8.12, 20.88], [-0.09, 8.59, 21.32], [1.82, 5.6, 21.55], [3.25, 6.63, 21.6], [0.24, 8.8, 22.95], [1.66, 9.81, 22.76], [3.39, 6.62, 23.35], [4.59, 9.63, 23.81], [0.43, 7.23, 23.7], [1.63, 5.36, 23.58], [4.6, 11.85, 7.37], [3.18, 13.3, 7.13], [1.53, 15.51, 7.13], [4.53, 16.02, 7.64], [0.48, 13.01, 7.82], [1.86, 14.04, 7.89], [4.63, 16.09, 9.29], [4.39, 11.7, 9.38], [2.0, 14.14, 9.63], [1.59, 11.26, 10.04], [4.81, 14.58, 10.04], [0.22, 12.82, 10.35], [2.97, 14.86, 11.45], [-0.12, 10.92, 11.82], [3.99, 13.04, 11.82], [1.16, 13.52, 12.05], [4.47, 15.97, 12.54], [4.19, 11.55, 12.61], [1.35, 13.66, 13.74], [2.72, 14.67, 13.81], [4.38, 11.69, 14.3], [-0.02, 14.27, 14.55], [1.54, 12.17, 14.55], [4.19, 15.77, 14.88], [-0.3, 12.44, 16.01], [3.91, 13.93, 16.34], [2.35, 16.03, 16.34], [3.55, 11.07, 16.59], [1.18, 13.53, 17.08], [2.55, 14.55, 17.15], [3.74, 11.21, 18.28], [5.11, 12.23, 18.35], [2.66, 14.6, 18.9], [2.35, 11.82, 19.08], [-0.14, 15.16, 19.11], [0.89, 13.32, 19.36], [3.75, 15.46, 20.41], [0.65, 11.6, 20.93], [4.8, 13.69, 20.95], [2.13, 14.34, 21.66], [3.51, 11.22, 21.56], [4.94, 12.2, 21.71], [2.06, 14.77, 23.27], [3.71, 15.18, 23.91], [4.89, 12.31, 23.47], [0.57, 14.65, 24.56], [2.45, 13.04, 24.37], [3.0, 11.08, 23.6], [-0.02, 16.06, 36.07], [2.93, 16.06, 36.07], [1.55, 14.02, 34.62], [4.39, 14.02, 34.86], [2.89, 16.06, 33.24], [0.02, 16.05, 33.24], [4.39, 14.02, 31.78], [1.55, 14.02, 31.77], [0.01, 16.03, 30.29], [2.88, 16.03, 30.26], [1.54, 14.01, 28.77], [4.39, 14.03, 28.73], [2.81, 16.03, 27.24], [-0.11, 16.1, 27.33], [4.44, 13.58, 24.97], [1.56, 13.75, 25.87], [0.54, 3.82, 36.07], [3.49, 3.82, 36.07], [2.11, 1.78, 34.62], [4.95, 1.78, 34.86], [3.45, 3.82, 33.24], [0.58, 3.81, 33.24], [4.95, 1.78, 31.78], [2.11, 1.78, 31.77], [0.57, 3.8, 30.32], [3.44, 3.82, 30.32], [2.09, 1.78, 28.95], [4.93, 1.77, 28.87], [3.43, 3.94, 27.41], [0.55, 3.92, 27.45], [4.86, 1.94, 25.99], [1.98, 1.81, 26.12], [0.35, 7.9, 36.07], [3.3, 7.9, 36.07], [1.92, 5.86, 34.62], [4.76, 5.86, 34.86], [3.26, 7.9, 33.24], [0.39, 7.89, 33.24], [4.76, 5.86, 31.78], [1.92, 5.86, 31.77], [0.4, 7.9, 30.32], [3.28, 7.91, 30.32], [1.92, 5.87, 29.04], [4.76, 5.87, 28.88], [3.3, 7.82, 27.41], [0.39, 7.82, 27.41], [4.68, 6.21, 24.93], [1.91, 5.89, 26.29], [0.17, 11.98, 36.07], [3.12, 11.98, 36.07], [1.74, 9.94, 34.62], [4.58, 9.94, 34.86], [3.08, 11.98, 33.24], [0.21, 11.97, 33.24], [4.58, 9.94, 31.78], [1.74, 9.94, 31.77], [0.21, 12.0, 30.26], [3.09, 12.0, 30.28], [1.75, 9.93, 28.95], [4.6, 9.93, 28.85], [3.19, 11.89, 27.37], [0.23, 11.93, 27.3], [4.66, 9.8, 25.88], [1.83, 9.85, 26.14]], "relaxed_positions_A": [[1.3, 0.97, 7.37], [5.57, 2.42, 7.13], [3.92, 4.63, 7.13], [1.24, 5.14, 7.64], [2.87, 2.13, 7.82], [4.25, 3.16, 7.89], [1.34, 5.21, 9.29], [1.1, 0.82, 9.38], [4.39, 3.26, 9.63], [3.98, 0.38, 10.04], [1.52, 3.7, 10.04], [2.61, 1.94, 10.35], [5.36, 3.98, 11.45], [2.27, 0.04, 11.82], [0.7, 2.16, 11.82], [3.55, 2.64, 12.05], [1.18, 5.09, 12.54], [0.9, 0.67, 12.61], [3.74, 2.78, 13.74], [5.11, 3.79, 13.81], [1.09, 0.81, 14.3], [2.37, 3.39, 14.55], [3.93, 1.29, 14.55], [0.9, 4.89, 14.88], [2.1, 1.56, 16.01], [0.62, 3.05, 16.34], [4.75, 5.15, 16.34], [0.26, 0.19, 16.59], [3.57, 2.65, 17.08], [4.94, 3.67, 17.15], [0.45, 0.33, 18.28], [1.82, 1.35, 18.35], [5.05, 3.76, 18.86], [4.79, 0.98, 19.09], [2.23, 4.25, 19.09], [3.3, 2.46, 19.45], [0.45, 4.47, 20.41], [2.97, 0.56, 20.58], [1.56, 2.73, 21.09], [4.51, 3.19, 21.33], [0.14, 0.17, 21.69], [1.7, 1.07, 21.57], [4.37, 3.3, 23.03], [5.39, 4.62, 23.64], [2.28, 0.39, 23.11], [2.82, 3.66, 23.55], [4.96, 1.88, 23.93], [0.32, 0.07, 23.81], [2.95, 6.41, 7.37], [1.53, 7.86, 7.13], [-0.12, 10.07, 7.13], [2.88, 10.58, 7.64], [4.52, 7.57, 7.82], [0.21, 8.6, 7.89], [2.98, 10.65, 9.29], [2.74, 6.26, 9.38], [0.35, 8.7, 9.63], [-0.06, 5.82, 10.04], [3.16, 9.14, 10.04], [4.25, 7.38, 10.35], [1.33, 9.42, 11.45], [3.92, 5.48, 11.82], [2.35, 7.6, 11.82], [5.2, 8.08, 12.05], [2.82, 10.53, 12.54], [2.55, 6.11, 12.61], [-0.3, 8.22, 13.74], [1.07, 9.23, 13.81], [2.74, 6.25, 14.3], [4.02, 8.83, 14.55], [-0.1, 6.73, 14.55], [2.55, 10.33, 14.88], [3.74, 7.0, 16.01], [2.27, 8.49, 16.34], [0.71, 10.59, 16.34], [1.9, 5.63, 16.59], [5.22, 8.09, 17.08], [0.9, 9.11, 17.15], [2.1, 5.77, 18.28], [3.46, 6.79, 18.35], [1.02, 9.23, 18.88], [0.71, 6.38, 19.06], [3.89, 9.73, 19.11], [4.93, 7.9, 19.4], [2.07, 10.02, 20.52], [4.63, 6.0, 20.85], [2.97, 8.12, 20.87], [-0.07, 8.62, 21.29], [1.83, 5.6, 21.53], [3.26, 6.63, 21.61], [0.25, 8.8, 22.94], [1.69, 9.78, 22.75], [3.4, 6.64, 23.37], [4.61, 9.63, 23.81], [0.45, 7.23, 23.66], [1.64, 5.36, 23.55], [4.6, 11.85, 7.37], [3.18, 13.3, 7.13], [1.53, 15.51, 7.13], [4.53, 16.02, 7.64], [0.48, 13.01, 7.82], [1.86, 14.04, 7.89], [4.63, 16.09, 9.29], [4.39, 11.7, 9.38], [2.0, 14.14, 9.63], [1.59, 11.26, 10.04], [4.81, 14.58, 10.04], [0.22, 12.82, 10.35], [2.97, 14.86, 11.45], [-0.12, 10.92, 11.82], [3.99, 13.04, 11.82], [1.16, 13.52, 12.05], [4.47, 15.97, 12.54], [4.19, 11.55, 12.61], [1.35, 13.66, 13.74], [2.72, 14.67, 13.81], [4.38, 11.69, 14.3], [-0.02, 14.27, 14.55], [1.54, 12.17, 14.55], [4.19, 15.77, 14.88], [-0.3, 12.44, 16.01], [3.91, 13.93, 16.34], [2.35, 16.03, 16.34], [3.55, 11.07, 16.59], [1.18, 13.53, 17.08], [2.55, 14.55, 17.15], [3.74, 11.21, 18.28], [5.11, 12.23, 18.35], [2.67, 14.6, 18.88], [2.35, 11.82, 19.08], [-0.13, 15.16, 19.1], [0.89, 13.31, 19.4], [3.77, 15.47, 20.42], [0.65, 11.59, 20.94], [4.8, 13.68, 20.93], [2.08, 14.33, 21.62], [3.51, 11.22, 21.56], [4.94, 12.2, 21.72], [2.02, 14.78, 23.24], [3.69, 15.18, 23.91], [4.88, 12.33, 23.47], [0.54, 14.63, 24.54], [2.44, 13.01, 24.35], [3.0, 11.08, 23.6], [-0.02, 16.05, 36.08], [2.93, 16.05, 36.08], [1.55, 14.01, 34.63], [4.39, 14.01, 34.87], [2.89, 16.06, 33.25], [0.02, 16.04, 33.25], [4.39, 14.01, 31.79], [1.55, 14.01, 31.78], [0.02, 16.02, 30.27], [2.89, 16.02, 30.24], [1.56, 14.0, 28.74], [4.4, 14.01, 28.73], [2.82, 16.04, 27.22], [-0.09, 16.1, 27.33], [4.39, 13.6, 24.99], [1.51, 13.68, 25.81], [0.54, 3.81, 36.08], [3.49, 3.81, 36.08], [2.11, 1.77, 34.63], [4.95, 1.77, 34.87], [3.45, 3.82, 33.25], [0.58, 3.8, 33.25], [4.95, 1.77, 31.79], [2.11, 1.77, 31.78], [0.57, 3.81, 30.32], [3.45, 3.82, 30.32], [2.09, 1.79, 28.94], [4.93, 1.77, 28.88], [3.44, 3.95, 27.38], [0.55, 3.93, 27.42], [4.87, 1.95, 25.99], [2.02, 1.8, 26.08], [0.36, 7.89, 36.08], [3.3, 7.89, 36.08], [1.92, 5.85, 34.63], [4.77, 5.85, 34.87], [3.27, 7.9, 33.25], [0.4, 7.88, 33.25], [4.77, 5.85, 31.79], [1.93, 5.85, 31.78], [0.4, 7.88, 30.33], [3.28, 7.9, 30.33], [1.93, 5.86, 29.03], [4.77, 5.86, 28.89], [3.31, 7.82, 27.43], [0.41, 7.81, 27.41], [4.69, 6.21, 24.93], [1.93, 5.91, 26.26], [0.17, 11.97, 36.08], [3.12, 11.97, 36.08], [1.74, 9.93, 34.63], [4.58, 9.93, 34.87], [3.08, 11.98, 33.25], [0.21, 11.96, 33.25], [4.58, 9.93, 31.79], [1.74, 9.93, 31.78], [0.21, 12.0, 30.26], [3.09, 12.0, 30.27], [1.76, 9.92, 28.96], [4.6, 9.91, 28.87], [3.18, 11.87, 27.38], [0.25, 11.89, 27.3], [4.69, 9.77, 25.88], [1.84, 9.81, 26.12]], "largest_force_eV_per_A": 0.06}, "notes_on_the_results": {"warnings": ["The Fermi level has reached r²SCAN's own conduction band, whose carriers hold it back, so the barriers are less sure. The edges are read just behind the relaxed atoms."]}, "run_times": ["structure search with the learned potential PET-MAD and D3 (208 atoms): 558 s on 16 vCPUs (AMD EPYC).", "r²SCAN+rVV10 potentials and edges of a bulk crystal in our DFT code (12 atoms): 7 s on 16 vCPUs (AMD EPYC).", "HSE06 band edges of a bulk crystal in our DFT code (12 atoms): 10 s on 16 vCPUs (AMD EPYC).", "r²SCAN+rVV10 relaxation of a slab in our DFT code, 5 runs (64 to 208 atoms): 55 to 779 s each on 16 vCPUs (Intel Xeon).", "r²SCAN+rVV10 single point of a slab in our DFT code, 5 runs (64 to 208 atoms): 31 to 736 s each on 16 vCPUs (Intel Xeon)."]}